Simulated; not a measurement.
{"formula": "Ca5Ti2N6", "space_group": "P-1", "property": "orbital make-up of the electronic states", "method": {"name": "r²SCAN, with Löwdin's projections of the states", "program": "our DFT code", "known_error": "In our tests on 61 crystals, our DFT code and VASP agreed within 0.05 eV on a centre and 1 point on a share nine times in ten, but another choice of orbitals often changes a share by 10 to 60% of itself, and typically moves a centre by 0.1 eV, or by 0.3 for an early metal's d and 0.7 for a metal's p."}, "notes": ["Our DFT code projects the states on free atoms' orbitals, made orthogonal by Löwdin's method, and our own script averages over energy, so counts and shares are approximate.", "A shell's centre is the mean energy of the middle 80% of its filled states, over all its element's atoms, and its marks are the means around their 10% and 90% points. Its count includes its share of the bonds, so a formally empty shell has one too.", "What a shell has below the lowest energy that is counted, as in the 2s bands of N, O and F, is left out, so its count can be short.", "Energies are from the valence-band top, and states are counted down to −12 eV. A shell may have gaps between its marks, so its centre is a mean and needn't be a level. Weight in a distant band can pull a mark far out, and the centre too.", "The shares of the highest filled and the lowest empty state are means over any states that are degenerate with them. Those within 0.3 eV can differ, since a flatter band nearby can outweigh that state.", "The empty d shell of Ca is projected on for the shares, and not for the counts.", "The d shell of Ca is wide enough to take in part of the neighbours' states, so its weight in the filled states can be too high.", "The remaining notes are on the crystal's structure and ground state.", "The gap in r²SCAN is typically 20 to 30% too narrow, by our tests."], "caution": "Some of these results are doubtful; see the notes after them.", "structure": {"cell": {"a": 6.005, "b": 8.882, "c": 8.777, "alpha": 108.3, "beta": 109.64, "gamma": 102.81}, "sites": [["Ca", "2i", -0.0624, 0.0141, 0.1731], ["Ca", "2i", 0.0436, 0.4226, 0.3174], ["Ca", "2i", 0.1923, 0.3974, 0.9569], ["Ca", "2i", 0.2049, 0.8843, 0.476], ["Ca", "2i", 0.3732, 0.8711, 0.1082], ["Ti", "2i", 0.4227, 0.2954, 0.6308], ["Ti", "2i", 0.5316, 0.7291, 0.7334], ["N", "2i", 0.2417, 0.1656, 0.714], ["N", "2i", 0.136, 0.2185, 0.0889], ["N", "2i", 0.3368, 0.837, 0.8136], ["N", "2i", 0.3092, 0.4865, 0.626], ["N", "2i", 0.2237, 0.6462, 0.2175], ["N", "2i", 0.3734, 0.1361, 0.3989]], "relaxed_in": "r²SCAN", "starting_structure": "a guess, made by putting other elements into another crystal's structure, and relaxing or resizing it with learned potentials"}, "values": {"filled_shells": {"Ti 3d": {"electrons_per_atom": 2.3, "centre_eV": -1.93, "lower_mark_eV": -2.8, "upper_mark_eV": -1.0}, "N 2p": {"electrons_per_atom": 4.5, "centre_eV": -1.47, "lower_mark_eV": -2.6, "upper_mark_eV": -0.4}}, "shares_within_0.3_eV_of_the_valence_band_top_percent": {"N 2p": 83, "Ca 3d": 11, "Ti 3d": 3, "the rest": 3}, "shares_within_0.3_eV_of_the_conduction_band_bottom_percent": {"Ca 3d": 31, "Ti 3d": 14, "N 2p": 8, "the rest": 47}, "shares_of_the_highest_filled_state_percent": {"N 2p": 89, "Ca 3d": 6, "Ti 3d": 1, "the rest": 3}, "shares_of_the_lowest_empty_state_percent": {"Ca 3d": 23, "Ti 3d": 8, "N 2p": 7, "the rest": 62}}, "ground_state": {"method": "r²SCAN", "program": "our DFT code", "energy_above_hull_meV_per_atom": 10, "magnetic_order": "none"}, "notes_on_the_results": {"notes": ["The rest of the states lies in shells that aren't named, such as most elements' outer s, or in no orbital, as between the atoms. At the conduction-band bottom it is so large that the named shells are a poor description. Most metals' empty p shells aren't projected on, so their neighbours' counts and shares take in part of that weight.", "The remaining notes are on the crystal's structure and ground state.", "The crystal's relaxation moved far from the starting structure."]}, "run_times": {"this_property": ["Our DFT code, r²SCAN single point with density of states, 2 runs (26 atoms, 80 k-points, 616-point k-mesh for the density of states): 95 to 96 s each on 16 vCPUs (AMD EPYC).", "Of these, the runs added for the analysis of the shells (methods run: r²SCAN) used 25 vCPU-minutes.", "Of these, the runs added for the analysis of the band edges (methods run: r²SCAN) used 26 vCPU-minutes.", "A calculation may also rest on runs that weren't added for it."]}}